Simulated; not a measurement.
{"series": "Adsorption of the compounds MCl5 on bare β-Si₃N₄(0001)", "what_changes": "the central atom M", "about": "These values are gathered from the members' own records, and the series may have further members that aren't given here. A pair of members is compared in the methods that have both. The methods disagree on it if two put it in opposite orders, each by more than any stated margin, and it's otherwise too close to tell if one is within that margin. Signs are counted likewise. A percentage is null where the mean size is within the margin. Agreement between methods doesn't show that they're right.", "quantities": [{"quantity": "adsorption energy, in eV", "methods_and_checks": ["Plane-wave PAW DFT, with one adsorbate in a periodic slab's cell. A learned potential proposed the poses, r²SCAN+rVV10 relaxed the best, and the other functionals took its lowest structure, which they relaxed again on metals and left as it was elsewhere, so another form may be lower in them. Each value is for the lowest structure found in which the adsorbate stays whole, counted from the clean slab and the free adsorbate, and is negative for binding. A member that reacted in every start, or in effect in its lowest structure, is missing. Reactions weren't searched for and no barrier was calculated, so a member with no remark on a lower product may be only metastable too. Members can also differ in their cell, as each one's coverage shows, and unlike surfaces in their slab's thickness and in how fully they're ended."], "members": [{"member": "MoCl5", "note": "0.7 per nm²; Mo bonded to the surface's N at 1.95 Å, with 1 Mo–Cl bond much stretched; counted from a metastable form of the clean slab; the search also met a lower product of a reaction, at -7.60 eV in r²SCAN+rVV10; its class is unchecked against measurements; its own record has a doubt", "r²SCAN+rVV10": -3.42, "rev-vdW-DF2": -2.76, "RPBE-D3": -2.58, "HSE06-D3": -3.94}, {"member": "TaCl5", "note": "0.7 per nm²; Ta bonded to the surface's N at 1.96 Å, with 1 Ta–Cl bond much stretched; counted from a metastable form of the clean slab; its class is unchecked against measurements; its own record has a doubt", "r²SCAN+rVV10": -4.55, "rev-vdW-DF2": -4.09, "RPBE-D3": -3.94, "HSE06-D3": -5.0, "ωB97M-V": -4.68}, {"member": "WCl5", "note": "0.7 per nm²; W bonded to the surface's N at 1.90 Å, with 1 W–Cl bond much stretched; counted from a metastable form of the clean slab; its class is unchecked against measurements; its own record has a doubt", "r²SCAN+rVV10": -5.13, "rev-vdW-DF2": -4.65, "RPBE-D3": -4.58, "HSE06-D3": -5.62, "ωB97M-V": -5.26}], "agreement": {"margin": 0.05, "all methods": {"on_each_member's_sign": {"agree": 3, "disagree": 0}, "on_each_pair's_order": {"agree": 3, "disagree": 0}}, "rev-vdW-DF2 against r²SCAN+rVV10": {"on_each_member's_sign": {"agree": 3, "disagree": 0}, "on_each_pair's_order": {"agree": 3, "disagree": 0}, "mean_difference": 0.533, "mean_absolute_difference_as_percent_of_the_mean_size": 12.2, "mean_absolute_difference_in_changes_between_members_as_percent_of_their_mean_size": 11.7}, "RPBE-D3 against r²SCAN+rVV10": {"on_each_member's_sign": {"agree": 3, "disagree": 0}, "on_each_pair's_order": {"agree": 3, "disagree": 0}, "mean_difference": 0.667, "mean_absolute_difference_as_percent_of_the_mean_size": 15.3, "mean_absolute_difference_in_changes_between_members_as_percent_of_their_mean_size": 17.0}, "HSE06-D3 against r²SCAN+rVV10": {"on_each_member's_sign": {"agree": 3, "disagree": 0}, "on_each_pair's_order": {"agree": 3, "disagree": 0}, "mean_difference": -0.487, "mean_absolute_difference_as_percent_of_the_mean_size": 11.1, "mean_absolute_difference_in_changes_between_members_as_percent_of_their_mean_size": 4.1}, "ωB97M-V against r²SCAN+rVV10": {"on_each_member's_sign": {"agree": 2, "disagree": 0}, "on_each_pair's_order": {"agree": 1, "disagree": 0}, "mean_difference": -0.13, "mean_absolute_difference_as_percent_of_the_mean_size": 2.7, "mean_absolute_difference_in_changes_between_members_as_percent_of_their_mean_size": 0.0}}}]}